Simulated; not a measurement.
{"formula": "Y(NH3)Br3", "space_group": "P-1", "property": "effective masses", "method": {"name": "r²SCAN+rVV10 without spin–orbit coupling or phonons, as the bare bands' conductivity masses, averaged over each edge's carriers at 300 K", "program": "The DFT code and BoltzTraP2 26.3.1", "known_error": "In our tests against HSE06 with spin–orbit coupling, r²SCAN's mean masses were 8% off for the electrons of 12 semiconductors and 13% off for the holes of nine, which were mostly too light."}, "notes": ["A carrier's mass is the harmonic mean over directions.", "The distance to the next band is the least at one k-point, among the states within 0.1 eV of the edge.", "Coordinates of k are in the reciprocal axes of the conventional cell.", "The remaining notes are on the crystal's structure and ground state.", "The gap in r²SCAN+rVV10 is typically 20 to 30% too narrow, by our tests."], "values": {"electron_mass_mₑ": 2.4, "electron_masses_by_direction_mₑ": {"at 11° from [01−1]": 1.3, "at 12° from a": 2.8, "at 10° from [1−1−1]": 7.2}, "electron_density_of_states_mass_mₑ": 3.5, "effective_density_of_conduction_states_at_300_K_per_cm3": 1.6e+20, "conduction_bottom_at": "near k = (0, 0.13, 0.13)", "distance_to_the_next_conduction_band_eV": 0.02, "hole_mass_mₑ": 1.9, "hole_masses_by_direction_mₑ": {"at 5° from a": 0.75, "at 6° from [01−1]": 4.1, "at 14° from [1−1−1]": 26}, "hole_density_of_states_mass_mₑ": 3.1, "effective_density_of_valence_states_at_300_K_per_cm3": 1.3e+20, "valence_top_at": "near k = (0, 0.13, 0.13)", "distance_to_the_next_valence_band_eV": 0.01}, "structure": {"cell": {"a": 7.545, "b": 9.788, "c": 9.778, "alpha": 73.03, "beta": 78.57, "gamma": 77.18}, "sites": [["Y", "2i", 0.0765, 0.2, 0.4446], ["Y", "2i", 0.4034, 0.305, 0.0484], ["N", "2i", 0.2841, 0.2875, 0.5434], ["N", "2i", 0.2949, 0.8004, 0.0481], ["H", "2i", 0.1903, 0.7752, 0.0134], ["H", "2i", 0.2724, 0.3981, 0.5104], ["H", "2i", 0.2646, 0.2614, 0.654], ["H", "2i", 0.271, 0.7672, 0.1586], ["H", "2i", 0.2741, 0.9113, 0.0222], ["H", "2i", 0.4189, 0.2479, 0.5144], ["Br", "2i", 0.086, 0.4372, 0.2025], ["Br", "2i", 0.0977, 0.9537, 0.6796], ["Br", "2i", 0.2399, 0.6682, 0.4291], ["Br", "2i", 0.2171, 0.181, 0.9217], ["Br", "2i", 0.4086, 0.071, 0.2957], ["Br", "2i", 0.4049, 0.5567, 0.8214]], "relaxed_in": "r²SCAN+rVV10", "starting_structure": "a guess, made by putting other elements into another crystal's structure, and relaxing or resizing it with learned potentials"}, "ground_state": {"method": "r²SCAN+rVV10", "program": "dft", "energy_above_hull_meV_per_atom": 2, "magnetic_order": "none"}, "run_times": {"this_property": ["r²SCAN+rVV10 single point with band energies, 6 runs (32 atoms, 18 k-points): from 8 s (bands at 1 k-point) to 49 s (bands at 320 k-points) on 16 vCPUs, summing to 3.0 min.", "BoltzTraP2, band interpolation and Boltzmann transport (32 atoms, 15 bands, 576 irreducible k-points): 10 s on 4 vCPUs (Intel Xeon).", "Together these used 49 vCPU-minutes."]}}